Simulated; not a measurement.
{"formula": "SrCm2O4", "space_group": "Cmcm", "property": "orbital make-up of the electronic states", "method": {"name": "r²SCAN, with Löwdin's projections of the states", "program": "our DFT code", "known_error": "In our tests on 61 crystals, our DFT code and VASP agreed within 0.05 eV on a centre and 1 point on a share nine times in ten, but another choice of orbitals often changes a share by 10 to 60% of itself, and typically moves a centre by 0.1 eV, or by 0.3 for an early metal's d and 0.7 for a metal's p."}, "notes": ["Our DFT code projects the states on free atoms' orbitals, made orthogonal by Löwdin's method, and our own script averages over energy, so counts and shares are approximate.", "A shell's centre is the mean energy of the middle 80% of its filled states, over all its element's atoms, and its marks are the means around their 10% and 90% points. Its count includes its share of the bonds, so a formally empty shell has one too.", "What a shell has below the lowest energy that is counted, as in the 2s bands of N, O and F, is left out, so its count can be short.", "Energies are from the valence-band top, and states are counted down to −12 eV. A shell may have gaps between its marks, so its centre is a mean and needn't be a level. Weight in a distant band can pull a mark far out, and the centre too.", "In reality the 5f states of Cm are much changed by spin–orbit coupling and by correlation, which are left out, so their figures are only a rough guide.", "The shares of the highest filled and the lowest empty state are means over any states that are degenerate with them. Those within 0.3 eV can differ, since a flatter band nearby can outweigh that state.", "The rest of the states lies in shells that aren't named, such as most elements' outer s, or in no orbital, as between the atoms. Most metals' empty p shells aren't projected on, so their neighbours' counts and shares take in part of that weight.", "The empty d shell of Sr is projected on for the shares, and not for the counts.", "The d shells of Sr and Cm are wide enough to take in part of the neighbours' states, so their weight in the filled states can be too high.", "The remaining notes are on the crystal's structure and ground state.", "Nearly all the compounds of Cm from which the hull is built are copies of like elements' compounds, so a missing competing phase is likelier than usual.", "The gap in r²SCAN is typically 20 to 30% too narrow, by our tests.", "With spin–orbit coupling a gap in r²SCAN is usually too narrow, so it needn't be nearer the real one than the gap without.", "r²SCAN can choose the wrong magnetic order, or give one to a crystal that really has none."], "caution": "The crystal's structure or ground state is in some doubt; see the notes after the results.", "structure": {"cell": {"a": 3.455, "b": 11.516, "c": 11.367}, "sites": [["Sr", "4c", 0, 0.1141, 0.25], ["Cm", "8f", 0, 0.3681, 0.0745], ["O", "4a", 0, 0, 0], ["O", "4c", 0, 0.463, 0.25], ["O", "8f", 0, 0.266, 0.6117]], "relaxed_in": "r²SCAN", "starting_structure": "a guess, made by putting other elements into another crystal's structure, with its cell estimated from like compounds, by learned potentials and a fit to DFT's volumes"}, "values": {"filled_shells": {"Cm 6d": {"electrons_per_atom": 1.2, "centre_eV": -2.97, "lower_mark_eV": -3.8, "upper_mark_eV": -1.5}, "Cm 5f": {"electrons_per_atom": 7.1, "centre_eV": -1.05, "lower_mark_eV": -2.5, "upper_mark_eV": -0.2}, "O 2p": {"electrons_per_atom": 4.9, "centre_eV": -2.52, "lower_mark_eV": -3.6, "upper_mark_eV": -0.9}}, "shares_within_0.3_eV_of_the_valence_band_top_percent": {"Cm 5f": 62, "O 2p": 33, "Cm 6d": 2, "Sr 4d": 1, "the rest": 2}, "shares_within_0.3_eV_of_the_conduction_band_bottom_percent": {"Cm 6d": 69, "Sr 4d": 15, "Cm 5f": 7, "O 2p": 6, "the rest": 3}, "shares_of_the_highest_filled_state_percent": {"Cm 5f": 57, "O 2p": 39, "Cm 6d": 1, "Sr 4d": 1, "the rest": 2}, "shares_of_the_lowest_empty_state_percent": {"Cm 6d": 71, "Sr 4d": 17, "O 2p": 6, "Cm 5f": 3, "the rest": 2}}, "ground_state": {"method": "r²SCAN", "program": "our DFT code", "energy_above_hull_meV_per_atom": 41, "magnetic_order": "antiferromagnetic"}, "notes_on_the_results": {"notes": ["The remaining notes are on the crystal's structure and ground state.", "Another structure of this formula, one built by analogy with a form of SrNd₂O₄, in space group Pnma, lies 31 meV per atom below the crystal.", "In rougher runs, whose k-points may differ, another magnetic order lies only 2.9 meV per Cm above the one that is given, and has a gap in r²SCAN that is about 0.3 eV narrower."]}, "run_times": {"this_property": ["Our DFT code, r²SCAN single point with density of states, 2 runs (14 atoms, 192 k-points, 1,445-point k-mesh for the density of states, spin-polarised): 3.5 to 5.0 min each on 16 vCPUs (Intel Xeon).", "Of these, the runs added for the analysis of the shells (methods run: r²SCAN) used 80 vCPU-minutes.", "Of these, the runs added for the analysis of the band edges (methods run: r²SCAN) used 56 vCPU-minutes.", "A calculation may also rest on runs that weren't added for it."]}}